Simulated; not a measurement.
{"material": "R-3 BiI₃(01-12) on P6₃mc CdSe(10-10)", "family": "junctions of semiconductors and insulators", "design": {"substrate": "CdSe", "film": "BiI3", "fit": 1}, "method": "One abrupt interface between two stoichiometric slabs in vacuum, at 0 K, with the film strained to the substrate. Indices are on the axes of each space group's standard setting. Each crystal was relaxed beforehand in r²SCAN+rVV10 in VASP. The learned potential PET-MAD ranked its faces and endings, and with D3 chose the arrangement, and but for magnetic metals and some other magnets set the film's thinning and inner displacements and each slab's far face, which DFT holds as they are. r²SCAN+rVV10 in our DFT code (PAW, 480 eV, dipole correction) relaxed up to 6 Å on each side of the interface, and the same atoms of each slab alone, for up to three pairs of endings. The values are those of the pair with the highest work of separation less the cost of its two cuts, which is the potential's less what the bare slabs gain in DFT. Band edges are those of the unstrained bulk crystals in HSE06, plus any spin–orbit shift, lined up by the atoms' potentials in each slab's middle, and followed to the interface along any field there. The spin–orbit shifts of BiI₃ are HSE06's own, on that build. They're how far the whole zone's edges move, against the mean potential, when the coupling is turned on. The spin–orbit shifts of CdSe are from r²SCAN in VASP.", "check_against_measurements": {"summary": "The valence offsets were compared with published measurements on 103 pairs, whatever face was measured, and the conduction offsets on 40, many of them derived from measured gaps. They were 0.91 and 0.93 eV off (root mean square). Half of the valence offsets were within 0.38 eV, but 19 missed by over 1 eV, and the worst by 3.9 eV. Sorted afterwards, those with a face that is said to be made neutral by a partly filled plane, or with a warning of a field, did no better than predicting no change, and those with a gap of over 6 eV were about 1.2 eV off. The work and the dipole are unchecked. About a fifth of the library was added after this comparison: most of its magnets, ordered alloys and semimetals, every crystal of over 24 atoms, and those with Pr, Nd or a noble gas.", "properties": {"valence offset": {"bar": "missed, with a mean error in a change of 0.92 eV, against a bar of 0.35 and 1.76 for predicting no change", "least_change_taken_as_resolved": "0.95 eV"}, "conduction offset": {"bar": "missed, with a mean error in a change of 0.70 eV, against a bar of 0.35 and 1.42 for predicting no change", "least_change_taken_as_resolved": "0.95 eV"}}}, "known_limit": "Our DFT code often warns that a k-mesh, which is shifted off Γ, lacks the crystal's symmetry. For 107 bulk crystals with that warning, the HSE06 gaps were within 0.1 eV of VASP's. Its effect on the slabs is untested.", "warnings": ["Nothing tests how far the two crystals would react in time, or whether this interface could be grown. Other faces, endings or oxygen contents can give very different values."], "caution": "Some of these results are doubtful; see the notes after them.", "substrate": {"formula": "CdSe", "space_group": "P6_3mc", "lattice_lengths_A": [4.328, 4.328, 7.049], "face": "(10-10)", "cells_in_the_ending": 1, "outer_planes_before_relaxing": "CdSe, CdSe at 1.2 Å", "on_the_relaxed_bare_face": "each element's outermost atom lies at a depth of 0.0 Å for Se and 0.8 Å for Cd", "hse06_gap_eV": 1.46, "r2scan_rvv10_gap_without_spin_orbit_coupling_eV": 1.08, "spin_orbit_coupling_included": true, "bare_ionisation_energy_eV": 6.23, "bare_electron_affinity_eV": 4.77}, "film": {"formula": "BiI3", "space_group": "R-3", "lattice_lengths_A": [7.559, 7.559, 20.903], "face": "(01-12)", "cells_in_the_ending": 1, "outer_planes_before_relaxing": "I₂, Bi at 0.9 Å, I₂ at 1.9 Å, Bi at 2.8 Å", "on_the_relaxed_bare_face": "each element's outermost atom lies at a depth of 0.0 Å for I and 1.1 Å for Bi", "note": "The lattice lengths are the unstrained crystal's, and the bare levels the strained film's.", "hse06_gap_eV": 1.8, "r2scan_rvv10_gap_without_spin_orbit_coupling_eV": 2.73, "spin_orbit_coupling_included": true, "bare_ionisation_energy_eV": 6.59, "bare_electron_affinity_eV": 4.79}, "fit": "2 cells of BiI₃(01-12) on 4 of CdSe(10-10), with [01-1-1] along [1-21-3], in 122.0 Å² and 160 atoms; the film is strained by +2.1% and −3.9% in the plane and +1.0% along its normal", "values": {"valence_offset_eV": -0.31, "conduction_offset_eV": 0.03, "work_of_separation_J_per_m2": 0.25, "shortest_distance_across_A": 2.86, "interface_dipole_eV": 0.05, "alignment": "between types I and II, as the two conduction edges are nearly level"}, "standard_errors": {}, "definitions": {"valence_offset_eV": "The film's valence edge less the substrate's.", "conduction_offset_eV": "The film's conduction edge less the substrate's.", "work_of_separation_J_per_m2": "The energy to part the interface into two relaxed slabs, with the film still strained.", "shortest_distance_across_A": "The shortest distance between an atom of the substrate and one of the film.", "interface_dipole_eV": "How far joining raises the film's levels against the substrate's, from where a common vacuum level puts them."}, "search": ["the learned potential PET-MAD, with D3's dispersion, relaxed 32 placings of 2 pairs of endings, and has a work of separation of 0.25 J/m² for this one", "CdSe ends, before relaxing and in one cell of its face, in CdSe, CdSe at 1.2 Å", "BiI₃ ends, before relaxing and in one cell of its face, in I₂, Bi at 0.9 Å, I₂ at 1.9 Å, Bi at 2.8 Å"], "other_endings": ["in the same DFT with BiI₃ ending in I, I at 1.9 Å, Bi at 2.8 Å (the cut goes through a plane of I₂, and leaves it partly filled, with I), which ranks 0.07 J/m² behind: valence offset −0.48 eV, conduction offset −0.14 eV, dipole +0.13 eV and work of separation 0.22 J/m², with a bare ionisation energy of 6.83 eV for BiI₃ and I–Cd nearest across (its joined cell's furthest atom, of I, moved 4.18 Å; less sure, for a rearranged joined cell)"], "bonding": "shortest distance across 2.86 Å (I–Cd, the film's atom first); contacts within 1.17 times their covalent radii and 0.7 Å of both atoms' shortest: I–Cd 1.6 per nm² at 2.86–3.08 Å, Bi–Se 0.8 per nm² at 3.07 Å", "structure": {"cell_A": [[4.328, 7.049, 0.0], [-12.985, 7.049, 0.0], [0.0, 0.0, 57.6]], "symbols": "Cd Se Cd Se Cd Se Cd Se Cd Se Cd Se Cd Se Cd Se Cd Se Cd Se Cd Se Cd Se Cd Se Cd Se Cd Se Cd Se Cd Se Cd Se Cd Se Cd Se Cd Se Cd Se Cd Se Cd Se Cd Se Cd Se Cd Se Cd Se Cd Se Cd Se Cd Se Cd Se Cd Se Cd Se Cd Se Cd Se Cd Se Cd Se Cd Se Cd Se Cd Se Cd Se Cd Se Cd Se Cd Se Cd Se Cd Se Cd Se I I Bi I I Bi I I I I Bi I I Bi I I I I Bi I I Bi I I I I Bi I I Bi I I I I Bi I I Bi I I I I Bi I I Bi I I I I Bi I I Bi I I I I Bi I I Bi I I", "substrate_atoms": 96, "positions_from_the_learned_potential_A": [[-10.82, 6.54, 8.12], [-6.49, 11.2, 7.29], [-8.66, 10.57, 8.64], [-8.66, 7.85, 8.76], [-8.66, 7.0, 11.27], [-4.33, 11.4, 11.19], [-6.49, 10.57, 12.47], [-6.49, 7.92, 12.47], [-10.82, 7.05, 14.97], [-6.49, 11.44, 14.97], [-8.66, 10.57, 16.22], [-8.66, 7.92, 16.22], [-8.66, 7.05, 18.71], [-4.33, 11.44, 18.71], [-6.49, 10.57, 19.96], [-6.49, 7.92, 19.96], [-10.82, 7.05, 22.46], [-6.49, 11.44, 22.46], [-8.66, 10.52, 23.63], [-8.66, 7.89, 23.72], [-8.64, 7.07, 26.25], [-4.36, 11.43, 26.06], [-6.52, 10.22, 26.85], [-6.56, 7.82, 27.65], [-6.49, 6.54, 8.12], [-6.49, 4.15, 7.29], [-4.33, 10.57, 8.64], [-4.33, 7.85, 8.76], [-4.33, 7.0, 11.27], [-4.33, 4.35, 11.19], [-2.16, 10.57, 12.47], [-2.16, 7.92, 12.47], [-6.49, 7.05, 14.97], [-6.49, 4.39, 14.97], [-4.33, 10.57, 16.22], [-4.33, 7.92, 16.22], [-4.33, 7.05, 18.71], [-4.33, 4.39, 18.71], [-2.16, 10.57, 19.96], [-2.16, 7.92, 19.96], [-6.49, 7.05, 22.46], [-6.49, 4.39, 22.46], [-4.33, 10.47, 23.59], [-4.32, 7.85, 23.8], [-4.32, 7.22, 26.45], [-4.23, 4.5, 26.21], [-2.13, 10.48, 27.0], [-1.97, 7.95, 27.53], [2.17, 6.54, 8.12], [2.16, 4.15, 7.29], [0.0, 3.52, 8.64], [0.0, 0.8, 8.76], [-8.66, 14.05, 11.27], [-8.66, 11.4, 11.19], [-10.82, 10.57, 12.47], [-10.82, 7.92, 12.47], [2.16, 7.05, 14.97], [2.16, 4.39, 14.97], [0.0, 3.52, 16.22], [0.0, 0.87, 16.22], [-8.66, 14.1, 18.71], [-8.66, 11.44, 18.71], [-10.82, 10.57, 19.96], [-10.82, 7.92, 19.96], [2.16, 7.05, 22.46], [2.16, 4.39, 22.46], [0.01, 3.5, 23.7], [-0.0, 0.85, 23.73], [4.28, 7.02, 26.24], [-8.72, 11.37, 26.12], [-10.76, 10.21, 27.4], [-10.85, 7.59, 27.61], [-2.16, 6.54, 8.12], [-2.16, 4.15, 7.29], [-4.33, 3.52, 8.64], [0.0, 7.85, 8.76], [0.0, 7.0, 11.27], [-0.0, 4.35, 11.19], [-2.16, 3.52, 12.47], [2.16, 7.92, 12.47], [-2.16, 7.05, 14.97], [-2.16, 4.39, 14.97], [-4.33, 3.52, 16.22], [0.0, 7.92, 16.22], [-0.0, 7.05, 18.71], [-0.0, 4.39, 18.71], [-2.16, 3.52, 19.96], [2.16, 7.92, 19.96], [-2.16, 7.05, 22.46], [-2.16, 4.39, 22.46], [-4.33, 3.56, 23.71], [-0.01, 7.94, 23.69], [0.07, 6.94, 26.13], [0.04, 4.26, 26.26], [-2.18, 3.04, 26.92], [2.1, 7.65, 27.56], [-9.1, 6.01, 50.31], [-8.13, 10.33, 50.31], [-10.25, 8.74, 49.27], [-2.08, 10.31, 48.48], [-5.45, 7.6, 48.36], [-7.77, 5.68, 47.55], [-5.97, 11.23, 46.6], [-9.24, 8.41, 46.55], [-3.33, 8.39, 44.73], [-6.62, 5.57, 44.68], [-4.74, 10.95, 43.8], [-7.15, 9.19, 42.93], [-10.48, 6.42, 42.79], [-8.57, 11.71, 41.91], [-4.53, 6.5, 41.03], [-3.49, 10.75, 40.98], [-8.4, 7.17, 39.13], [-7.36, 11.4, 39.08], [-9.82, 9.73, 38.2], [-5.74, 4.45, 37.32], [-4.74, 8.73, 37.19], [-7.15, 6.97, 36.31], [-9.6, 5.29, 35.43], [-8.57, 9.53, 35.38], [-2.53, 9.48, 33.43], [-5.89, 6.67, 33.58], [-8.33, 5.0, 32.65], [-6.34, 10.56, 31.3], [-9.43, 7.68, 31.56], [-7.56, 13.31, 30.43], [-4.19, 7.34, 30.39], [-7.05, 4.69, 29.71], [-2.6, 2.49, 50.31], [-1.64, 6.8, 50.31], [-3.76, 5.21, 49.27], [-8.58, 13.83, 48.48], [1.04, 4.07, 48.36], [-1.27, 2.16, 47.55], [0.52, 7.7, 46.6], [-2.75, 4.88, 46.55], [-9.82, 11.91, 44.73], [-0.12, 2.05, 44.68], [1.75, 7.43, 43.8], [-0.66, 5.67, 42.93], [-3.99, 2.89, 42.79], [-2.08, 8.18, 41.91], [-11.02, 10.03, 41.03], [3.0, 7.22, 40.98], [-1.91, 3.65, 39.13], [-0.87, 7.88, 39.08], [-3.32, 6.21, 38.2], [-12.23, 7.98, 37.32], [1.75, 5.2, 37.19], [-0.66, 3.44, 36.31], [-3.11, 1.76, 35.43], [-2.07, 6.01, 35.38], [-8.75, 13.16, 33.2], [0.55, 3.21, 33.56], [-1.95, 1.62, 32.58], [0.1, 6.67, 31.61], [-3.43, 3.85, 31.41], [-1.75, 8.77, 30.47], [-10.07, 11.49, 29.87], [-0.16, 1.97, 30.09]], "relaxed_positions_A": [[-10.82, 6.54, 8.12], [-6.49, 11.2, 7.29], [-8.66, 10.57, 8.64], [-8.66, 7.85, 8.76], [-8.66, 7.0, 11.27], [-4.33, 11.4, 11.19], [-6.49, 10.57, 12.47], [-6.49, 7.92, 12.47], [-10.82, 7.05, 14.97], [-6.49, 11.44, 14.97], [-8.66, 10.57, 16.22], [-8.66, 7.92, 16.22], [-8.66, 7.05, 18.71], [-4.33, 11.44, 18.71], [-6.49, 10.57, 19.96], [-6.49, 7.92, 19.96], [-10.82, 7.05, 22.46], [-6.49, 11.44, 22.46], [-8.66, 10.52, 23.63], [-8.66, 7.88, 23.72], [-8.63, 7.08, 26.25], [-4.36, 11.44, 26.06], [-6.52, 10.23, 26.85], [-6.56, 7.83, 27.65], [-6.49, 6.54, 8.12], [-6.49, 4.15, 7.29], [-4.33, 10.57, 8.64], [-4.33, 7.85, 8.76], [-4.33, 7.0, 11.27], [-4.33, 4.35, 11.19], [-2.16, 10.57, 12.47], [-2.16, 7.92, 12.47], [-6.49, 7.05, 14.97], [-6.49, 4.39, 14.97], [-4.33, 10.57, 16.22], [-4.33, 7.92, 16.22], [-4.33, 7.05, 18.71], [-4.33, 4.39, 18.71], [-2.16, 10.57, 19.96], [-2.16, 7.92, 19.96], [-6.49, 7.05, 22.46], [-6.49, 4.39, 22.46], [-4.33, 10.47, 23.6], [-4.32, 7.85, 23.8], [-4.33, 7.22, 26.45], [-4.22, 4.51, 26.21], [-2.13, 10.48, 26.98], [-1.98, 7.96, 27.52], [2.17, 6.54, 8.12], [2.16, 4.15, 7.29], [0.0, 3.52, 8.64], [0.0, 0.8, 8.76], [-8.66, 14.05, 11.27], [-8.66, 11.4, 11.19], [-10.82, 10.57, 12.47], [-10.82, 7.92, 12.47], [2.16, 7.05, 14.97], [2.16, 4.39, 14.97], [0.0, 3.52, 16.22], [0.0, 0.87, 16.22], [-8.66, 14.1, 18.71], [-8.66, 11.44, 18.71], [-10.82, 10.57, 19.96], [-10.82, 7.92, 19.96], [2.16, 7.05, 22.46], [2.16, 4.39, 22.46], [0.01, 3.5, 23.71], [-0.0, 0.84, 23.72], [4.26, 7.02, 26.23], [-8.72, 11.37, 26.11], [-10.76, 10.21, 27.4], [-10.86, 7.58, 27.61], [-2.16, 6.54, 8.12], [-2.16, 4.15, 7.29], [-4.33, 3.52, 8.64], [0.0, 7.85, 8.76], [0.0, 7.0, 11.27], [-0.0, 4.35, 11.19], [-2.16, 3.52, 12.47], [2.16, 7.92, 12.47], [-2.16, 7.05, 14.97], [-2.16, 4.39, 14.97], [-4.33, 3.52, 16.22], [0.0, 7.92, 16.22], [0.0, 7.05, 18.71], [0.0, 4.39, 18.71], [-2.16, 3.52, 19.96], [2.16, 7.92, 19.96], [-2.16, 7.05, 22.46], [-2.16, 4.39, 22.46], [-4.33, 3.56, 23.72], [-0.01, 7.94, 23.69], [0.07, 6.94, 26.13], [0.04, 4.26, 26.26], [-2.17, 3.04, 26.91], [2.09, 7.65, 27.56], [-9.11, 6.0, 50.33], [-8.14, 10.31, 50.32], [-10.26, 8.72, 49.28], [-2.1, 10.29, 48.49], [-5.47, 7.58, 48.37], [-7.78, 5.67, 47.56], [-5.99, 11.21, 46.61], [-9.26, 8.39, 46.56], [-3.34, 8.37, 44.75], [-6.63, 5.56, 44.69], [-4.76, 10.94, 43.81], [-7.17, 9.18, 42.94], [-10.5, 6.4, 42.8], [-8.59, 11.69, 41.92], [-4.54, 6.49, 41.04], [-3.5, 10.73, 40.99], [-8.42, 7.16, 39.14], [-7.38, 11.39, 39.09], [-9.83, 9.72, 38.21], [-5.75, 4.44, 37.34], [-4.75, 8.71, 37.2], [-7.17, 6.95, 36.32], [-9.62, 5.27, 35.44], [-8.58, 9.52, 35.39], [-2.53, 9.48, 33.42], [-5.91, 6.67, 33.59], [-8.34, 5.0, 32.66], [-6.34, 10.58, 31.27], [-9.42, 7.69, 31.56], [-7.55, 13.34, 30.41], [-4.18, 7.35, 30.39], [-7.04, 4.7, 29.73], [-2.62, 2.47, 50.33], [-1.65, 6.79, 50.32], [-3.77, 5.2, 49.28], [-8.59, 13.82, 48.49], [1.02, 4.06, 48.37], [-1.29, 2.15, 47.56], [0.51, 7.69, 46.61], [-2.77, 4.87, 46.56], [-9.84, 11.9, 44.75], [-0.14, 2.03, 44.69], [1.74, 7.41, 43.81], [-0.68, 5.65, 42.94], [-4.01, 2.88, 42.8], [-2.09, 8.17, 41.92], [-11.03, 10.01, 41.04], [2.99, 7.21, 40.99], [-1.93, 3.63, 39.14], [-0.89, 7.87, 39.09], [-3.34, 6.2, 38.21], [-12.25, 7.96, 37.34], [1.74, 5.19, 37.2], [-0.68, 3.43, 36.32], [-3.12, 1.75, 35.44], [-2.09, 5.99, 35.39], [-8.74, 13.15, 33.17], [0.54, 3.2, 33.59], [-1.95, 1.61, 32.59], [0.11, 6.67, 31.6], [-3.42, 3.85, 31.41], [-1.74, 8.78, 30.47], [-10.06, 11.48, 29.86], [-0.16, 1.99, 30.12]], "largest_force_eV_per_A": 0.016}, "notes_on_the_results": {"warnings": ["The comparison with measurements had no search of the whole zone, and took every spin–orbit shift from r²SCAN, so it doesn't test how the edges of BiI₃ are found here."]}, "run_times": ["structure search with the learned potential PET-MAD and D3 (160 atoms): 308 s on 16 vCPUs (AMD EPYC).", "r²SCAN+rVV10 potentials and edges of a bulk crystal in our DFT code, 2 runs (4 to 8 atoms): 6 to 7 s each on 16 vCPUs (AMD EPYC).", "HSE06 band edges of a bulk crystal in our DFT code, 2 runs (4 to 8 atoms): 22 to 26 s each on 16 vCPUs (AMD EPYC, Intel Xeon).", "r²SCAN+rVV10 relaxation of a slab in our DFT code, 5 runs (64 to 160 atoms): 104 to 994 s each on 16 vCPUs (AMD EPYC, Intel Xeon).", "r²SCAN+rVV10 single point of a slab in our DFT code, 5 runs (64 to 160 atoms): 69 to 561 s each on 16 vCPUs (AMD EPYC).", "HSE06 band edges of CdSe, at listed points and over the zone, in our DFT code (4 atoms): 12 s on 16 vCPUs (Intel Xeon).", "HSE06 band edges of BiI₃, at listed points and over the zone, in our DFT code (8 atoms): 42 s on 16 vCPUs (AMD EPYC).", "HSE06 band edges of BiI₃ over the zone, without and with spin–orbit coupling, each started from r²SCAN, in our DFT code (8 atoms): 558 s on 16 vCPUs (Intel Xeon)."]}